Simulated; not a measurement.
{"material": "P4/nmm Ta₂Se(001) on F-43m AlSb(110)", "family": "metals on semiconductors and insulators", "design": {"substrate": "AlSb", "film": "Ta2Se", "fit": 1}, "method": "One abrupt interface between two stoichiometric slabs in vacuum, at 0 K, with the film strained to the substrate. Indices are on the axes of each space group's standard setting. Each crystal was relaxed beforehand in r²SCAN+rVV10 in VASP. The learned potential PET-MAD ranked its faces and endings, and with D3 chose the arrangement, and but for magnetic metals and some other magnets set the film's thinning and inner displacements and each slab's far face, which DFT holds as they are. r²SCAN+rVV10 in our DFT code (PAW, 480 eV, dipole correction) relaxed up to 6 Å on each side of the interface, and the same atoms of each slab alone, for up to three pairs of endings. The values are those of the pair with the highest work of separation less the cost of its two cuts, which is the potential's less what the bare slabs gain in DFT. Band edges are those of the unstrained bulk crystals in HSE06, plus any spin–orbit shift from r²SCAN in VASP, lined up by the atoms' potentials in each slab's middle, and followed to the interface along any field there.", "check_against_measurements": {"summary": "The barriers were compared with published measurements on 249 pairs, whatever face was measured and with a pair's two barriers related by its measured gap, and were 0.45 eV off for electrons and 0.53 for holes (root mean square), with the largest misses on wide gaps. Their differences between two substrates under one metal beat predicting none, though for electrons only narrowly without the gaps of over 5 eV, but those between two metals on one substrate didn't: they were 0.44 eV off against 0.38, though 70% of those measured at 0.2 eV or more had the right sign. The works were compared with those of 62 pairs, mostly from liquid drops on ceramics or glass and then raised by 28% (the median by which the solid metals' calculated surface energies exceed their liquids' measured surface tensions), and were 0.76 J/m² too high on average, most of all on nitrides, SiC and diamond, and their differences were worse than predicting none (1.04 against 0.54 J/m²). The dipole is unchecked. Where two metals' barriers were calculated to differ by 0.65 eV or more, the measured difference was typically a third of that, so a ranking of metals is the calculation's, and may not hold in real contacts. The 25 electron barriers that were calculated at 0.6 eV or less, with 1.5 eV or more for holes, were 0.5 eV too low on average. About a fifth of the library was added after this comparison: most of its magnets, ordered alloys and semimetals, every crystal of over 24 atoms, and those with Pr, Nd or a noble gas. Eleven electron barriers with those metals, seven of them Cr's, were then 0.77 eV off, or 0.43 without Cr on BN, which was 2.2 eV too low. Three more were stopped unfinished.", "properties": {"electron barrier": {"bar": "missed, with an error in a change of substrate of 0.63 eV, against a bar of 0.40 and 1.31 for predicting no change", "least_change_taken_as_resolved": "0.65 eV"}, "hole barrier": {"bar": "missed, with an error in a change of substrate of 0.80 eV, against a bar of 0.40 and 1.71 for predicting no change", "least_change_taken_as_resolved": "0.8 eV"}}, "failed": {"a barrier's change between two metals on one substrate": "an error of 0.44 eV, against a bar of 0.40 and 0.38 for predicting no change", "work of separation": "an error in a change of 1.04 J/m², against a bar of 0.45 and 0.54 for predicting no change"}}, "known_limit": "Against measurements of liquid metals on crystals with a gap, this method's works of separation did worse than predicting no change. They are those of ideal, clean faces, and can be many times the measured ones, above all on diamond, SiC and nitrides. Our DFT code often warns that a k-mesh, which is shifted off Γ, lacks the crystal's symmetry. For 107 bulk crystals with that warning, the HSE06 gaps were within 0.1 eV of VASP's. Its effect on the slabs is untested.", "warnings": ["Nothing tests how far the two crystals would react in time, or whether this interface could be grown. Other faces, endings or oxygen contents can give very different values."], "substrate": {"formula": "AlSb", "space_group": "F-43m", "lattice_lengths_A": [6.165, 6.165, 6.165], "face": "(110)", "cells_in_the_ending": 1, "outer_planes_before_relaxing": "AlSb, AlSb at 2.2 Å", "on_the_relaxed_bare_face": "each element's outermost atom lies at a depth of 0.0 Å for Sb and 0.8 Å for Al", "hse06_gap_eV": 1.55, "r2scan_rvv10_gap_without_spin_orbit_coupling_eV": 1.45, "spin_orbit_coupling_included": true, "bare_ionisation_energy_eV": 5.07, "bare_electron_affinity_eV": 3.51}, "film": {"formula": "Ta2Se", "space_group": "P4/nmm", "lattice_lengths_A": [3.366, 3.366, 9.98], "face": "(001)", "cells_in_the_ending": 1, "outer_planes_before_relaxing": "Se, Ta at 1.2 Å, Ta at 2.8 Å", "on_the_relaxed_bare_face": "each element's outermost atom lies at a depth of 0.0 Å for Se and 1.2 Å for Ta", "note": "The lattice lengths are the unstrained crystal's, and the bare levels the strained film's.", "bare_work_function_eV": 3.75}, "fit": "12 cells of Ta₂Se(001) on 5 of AlSb(110), with [1-30] along [1-11], in 134.4 Å² and 254 atoms; the film is strained by +2.4% and −3.5% in the plane and +1.0% along its normal", "values": {"electron_barrier_eV": 0.62, "hole_barrier_eV": 0.93, "work_of_separation_J_per_m2": 0.27, "shortest_distance_across_A": 3.36, "interface_dipole_eV": -0.39}, "standard_errors": {}, "definitions": {"electron_barrier_eV": "The substrate's conduction edge less the Fermi level.", "hole_barrier_eV": "The Fermi level less the substrate's valence edge.", "work_of_separation_J_per_m2": "The energy to part the interface into two relaxed slabs, with the film still strained.", "shortest_distance_across_A": "The shortest distance between an atom of the substrate and one of the film.", "interface_dipole_eV": "How far joining raises the film's levels against the substrate's, from where a common vacuum level puts them."}, "search": ["the learned potential PET-MAD, with D3's dispersion, relaxed 32 placings, and has a work of separation of 0.30 J/m² for this one", "AlSb ends, before relaxing and in one cell of its face, in AlSb, AlSb at 2.2 Å", "Ta₂Se ends, before relaxing and in one cell of its face, in Se, Ta at 1.2 Å, Ta at 2.8 Å"], "other_endings": [], "bonding": "shortest distance across 3.36 Å (Se–Sb, the film's atom first); contacts within 1.17 times their covalent radii and 0.7 Å of both atoms' shortest: none", "structure": {"cell_A": [[-8.719, 6.165, 0.0], [-4.359, -12.33, 0.0], [0.0, 0.0, 56.0]], "symbols": "Al Sb Al Sb Al Sb Al Sb Al Sb Al Sb Al Sb Al Sb Al Sb Al Sb Al Sb Al Sb Al Sb Al Sb Al Sb Al Sb Al Sb Al Sb Al Sb Al Sb Al Sb Al Sb Al Sb Al Sb Al Sb Al Sb Al Sb Al Sb Al Sb Al Sb Al Sb Al Sb Al Sb Al Sb Al Sb Al Sb Al Sb Al Sb Al Sb Al Sb Al Sb Al Sb Al Sb Al Sb Al Sb Al Sb Al Sb Al Sb Al Sb Al Sb Al Sb Al Sb Al Sb Al Sb Al Sb Se Ta Ta Ta Ta Se Se Ta Ta Ta Ta Se Se Ta Ta Ta Ta Se Se Ta Ta Ta Ta Se Se Ta Ta Ta Ta Se Se Ta Ta Ta Ta Se Se Ta Ta Ta Ta Se Se Ta Ta Ta Ta Se Se Ta Ta Ta Ta Se Se Ta Ta Ta Ta Se Se Ta Ta Ta Ta Se Se Ta Ta Ta Ta Se Se Ta Ta Ta Ta Se Se Ta Ta Ta Ta Se Se Ta Ta Ta Ta Se Se Ta Ta Ta Ta Se Se Ta Ta Ta Ta Se Se Ta Ta Ta Ta Se Se Ta Ta Ta Ta Se Se Ta Ta Ta Ta Se Se Ta Ta Ta Ta Se Se Ta Ta Ta Ta Se Se Ta Ta Ta Ta Se Se Ta Ta Ta Ta Se", "substrate_atoms": 110, "positions_from_the_learned_potential_A": [[-8.73, -5.68, 7.42], [-6.54, -4.43, 6.61], [-6.54, -3.11, 8.94], [-8.72, -1.56, 9.08], [-8.72, -6.14, 11.24], [-6.54, -4.59, 11.19], [-6.54, -3.08, 13.4], [-8.72, -1.54, 13.4], [-8.72, -6.17, 15.58], [-6.54, -4.62, 15.58], [-6.54, -3.08, 17.75], [-8.72, -1.54, 17.75], [-8.72, -6.17, 19.93], [-6.54, -4.62, 19.93], [-6.54, -3.08, 22.11], [-8.72, -1.54, 22.11], [-8.72, -6.15, 24.27], [-6.54, -4.61, 24.31], [-6.55, -3.12, 26.55], [-8.72, -1.58, 26.43], [-8.75, -5.7, 28.08], [-6.57, -4.46, 28.88], [-8.73, 0.49, 7.42], [-6.54, 1.73, 6.61], [-6.54, 3.06, 8.94], [-8.72, 4.61, 9.08], [-8.72, 0.02, 11.24], [-6.54, 1.57, 11.19], [-6.54, 3.08, 13.4], [-8.72, 4.62, 13.4], [-8.72, 0.0, 15.58], [-6.54, 1.54, 15.58], [-6.54, 3.08, 17.75], [-8.72, 4.62, 17.75], [-8.72, -0.0, 19.93], [-6.54, 1.54, 19.93], [-6.54, 3.08, 22.11], [-8.72, 4.62, 22.11], [-8.72, 0.01, 24.27], [-6.55, 1.56, 24.31], [-6.54, 3.04, 26.54], [-8.72, 4.59, 26.41], [-8.72, 0.45, 28.08], [-6.54, 1.71, 28.86], [-4.37, -5.68, 7.42], [-2.18, -4.43, 6.61], [-2.18, -3.11, 8.94], [-4.36, -1.56, 9.08], [-4.36, -6.14, 11.24], [-2.18, -4.59, 11.19], [-2.18, -3.08, 13.4], [-4.36, -1.54, 13.4], [-4.36, -6.17, 15.58], [-2.18, -4.62, 15.58], [-2.18, -3.08, 17.75], [-4.36, -1.54, 17.75], [-4.36, -6.17, 19.93], [-2.18, -4.62, 19.93], [-2.18, -3.08, 22.11], [-4.36, -1.54, 22.11], [-4.36, -6.15, 24.27], [-2.18, -4.61, 24.3], [-2.19, -3.11, 26.51], [-4.37, -1.57, 26.43], [-4.4, -5.71, 28.08], [-2.2, -4.46, 28.81], [-4.37, 0.49, 7.42], [-6.54, -10.6, 6.61], [-6.54, -9.27, 8.94], [-8.72, -7.72, 9.08], [-4.36, 0.02, 11.24], [-6.54, -10.76, 11.19], [-6.54, -9.25, 13.4], [-8.72, -7.71, 13.4], [-4.36, 0.0, 15.58], [-6.54, -10.79, 15.58], [-6.54, -9.25, 17.75], [-8.72, -7.71, 17.75], [-4.36, -0.0, 19.93], [-6.54, -10.79, 19.93], [-6.54, -9.25, 22.11], [-8.72, -7.71, 22.11], [-4.37, 0.01, 24.27], [-6.55, -10.78, 24.31], [-6.55, -9.29, 26.55], [-8.73, -7.74, 26.43], [-4.37, 0.43, 28.12], [-6.54, -10.64, 28.86], [-4.37, -11.84, 7.42], [-10.9, -4.43, 6.61], [-10.9, -3.11, 8.94], [-4.36, -7.72, 9.08], [-4.36, -12.31, 11.24], [-10.9, -4.59, 11.19], [-10.9, -3.08, 13.4], [-4.36, -7.71, 13.4], [-4.36, -12.33, 15.58], [-10.9, -4.62, 15.58], [-10.9, -3.08, 17.75], [-4.36, -7.71, 17.75], [-8.72, 6.17, 19.93], [-10.9, -4.62, 19.93], [-10.9, -3.08, 22.11], [-4.36, -7.71, 22.11], [-4.36, -12.31, 24.26], [-10.89, -4.61, 24.31], [-10.91, -3.11, 26.55], [-4.38, -7.74, 26.43], [-4.37, -11.9, 28.08], [-10.92, -4.45, 28.87], [-1.97, 0.6, 49.39], [-0.88, -1.46, 48.16], [-1.97, 0.6, 46.55], [-0.88, -1.45, 45.02], [-1.97, 0.6, 43.39], [-0.88, -1.45, 42.15], [-1.97, 0.6, 39.34], [-0.88, -1.45, 38.11], [-1.97, 0.6, 36.48], [-0.88, -1.45, 34.94], [-1.98, 0.59, 33.33], [-0.88, -1.45, 32.06], [-5.24, 1.63, 49.39], [-4.15, -0.43, 48.16], [-5.24, 1.63, 46.55], [-4.15, -0.43, 45.02], [-5.24, 1.63, 43.39], [-4.15, -0.43, 42.15], [-5.24, 1.63, 39.34], [-4.15, -0.43, 38.11], [-5.24, 1.63, 36.48], [-4.15, -0.42, 34.94], [-5.24, 1.63, 33.34], [-4.16, -0.42, 32.06], [-8.51, 2.66, 49.39], [-7.42, 0.6, 48.16], [-8.51, 2.66, 46.55], [-7.42, 0.6, 45.02], [-8.51, 2.66, 43.39], [-7.42, 0.6, 42.15], [-8.51, 2.66, 39.34], [-7.42, 0.6, 38.11], [-8.51, 2.66, 36.48], [-7.42, 0.6, 34.96], [-8.5, 2.67, 33.34], [-7.43, 0.6, 32.14], [-3.06, -2.48, 49.39], [-1.97, -4.54, 48.16], [-3.06, -2.48, 46.55], [-1.97, -4.54, 45.02], [-3.06, -2.48, 43.39], [-1.97, -4.54, 42.15], [-3.06, -2.48, 39.34], [-1.97, -4.54, 38.11], [-3.06, -2.48, 36.48], [-1.97, -4.54, 34.98], [-3.06, -2.46, 33.33], [-1.97, -4.53, 32.2], [-6.33, -1.45, 49.39], [-5.24, -3.51, 48.16], [-6.33, -1.45, 46.55], [-5.24, -3.51, 45.02], [-6.33, -1.45, 43.39], [-5.24, -3.51, 42.15], [-6.33, -1.45, 39.34], [-5.24, -3.51, 38.11], [-6.33, -1.45, 36.48], [-5.23, -3.51, 34.95], [-6.32, -1.46, 33.33], [-5.23, -3.51, 32.11], [-9.6, -0.43, 49.39], [-8.51, -2.49, 48.16], [-9.6, -0.43, 46.55], [-8.51, -2.48, 45.02], [-9.6, -0.43, 43.39], [-8.51, -2.48, 42.15], [-9.6, -0.43, 39.34], [-8.51, -2.48, 38.11], [-9.6, -0.43, 36.48], [-8.51, -2.49, 34.94], [-9.61, -0.45, 33.34], [-8.5, -2.48, 32.07], [-4.15, -5.56, 49.39], [-3.06, -7.62, 48.16], [-4.15, -5.56, 46.55], [-3.06, -7.62, 45.02], [-4.15, -5.56, 43.39], [-3.06, -7.62, 42.15], [-4.15, -5.57, 39.34], [-3.06, -7.62, 38.11], [-4.15, -5.56, 36.48], [-3.06, -7.62, 34.94], [-4.16, -5.57, 33.34], [-3.06, -7.61, 32.06], [-7.42, -4.54, 49.39], [-6.33, -6.6, 48.16], [-7.42, -4.54, 46.55], [-6.33, -6.59, 45.02], [-7.42, -4.54, 43.39], [-6.33, -6.59, 42.15], [-7.42, -4.54, 39.34], [-6.33, -6.59, 38.11], [-7.42, -4.54, 36.48], [-6.33, -6.59, 34.95], [-7.42, -4.54, 33.33], [-6.33, -6.6, 32.09], [-10.69, -3.51, 49.39], [-9.6, -5.57, 48.16], [-10.69, -3.51, 46.55], [-9.6, -5.56, 45.02], [-10.69, -3.51, 43.39], [-9.6, -5.56, 42.15], [-10.69, -3.51, 39.34], [-9.6, -5.56, 38.11], [-10.69, -3.51, 36.48], [-9.6, -5.56, 34.95], [-10.69, -3.5, 33.33], [-9.59, -5.56, 32.11], [-5.24, -8.65, 49.39], [-4.15, -10.71, 48.16], [-5.24, -8.65, 46.55], [-4.15, -10.7, 45.02], [-5.24, -8.65, 43.39], [-4.15, -10.7, 42.15], [-5.24, -8.65, 39.34], [-4.15, -10.7, 38.11], [-5.24, -8.65, 36.48], [-4.15, -10.7, 34.95], [-5.23, -8.64, 33.33], [-4.16, -10.7, 32.11], [-8.51, -7.62, 49.39], [-7.42, -9.68, 48.16], [-8.51, -7.62, 46.55], [-7.42, -9.67, 45.02], [-8.51, -7.62, 43.39], [-7.42, -9.67, 42.15], [-8.51, -7.62, 39.34], [-7.42, -9.67, 38.11], [-8.51, -7.62, 36.48], [-7.42, -9.68, 34.96], [-8.52, -7.62, 33.34], [-7.43, -9.66, 32.14], [-11.78, -6.59, 49.39], [-6.33, 3.68, 48.16], [-11.78, -6.59, 46.55], [-6.33, 3.68, 45.02], [-11.78, -6.59, 43.39], [-6.33, 3.68, 42.15], [-11.78, -6.59, 39.34], [-6.33, 3.68, 38.11], [-11.78, -6.59, 36.48], [-6.33, 3.68, 34.95], [-11.78, -6.59, 33.33], [-6.33, 3.69, 32.09]], "relaxed_positions_A": [[-8.73, -5.68, 7.42], [-6.54, -4.43, 6.61], [-6.54, -3.11, 8.94], [-8.72, -1.56, 9.08], [-8.72, -6.14, 11.24], [-6.54, -4.59, 11.19], [-6.54, -3.08, 13.4], [-8.72, -1.54, 13.4], [-8.72, -6.17, 15.58], [-6.54, -4.62, 15.58], [-6.54, -3.08, 17.75], [-8.72, -1.54, 17.75], [-8.72, -6.17, 19.93], [-6.54, -4.62, 19.93], [-6.54, -3.08, 22.11], [-8.72, -1.54, 22.11], [-8.72, -6.16, 24.28], [-6.54, -4.6, 24.31], [-6.55, -3.13, 26.56], [-8.73, -1.57, 26.45], [-8.74, -5.71, 28.12], [-6.57, -4.43, 28.9], [-8.73, 0.49, 7.42], [-6.54, 1.73, 6.61], [-6.54, 3.06, 8.94], [-8.72, 4.61, 9.08], [-8.72, 0.02, 11.24], [-6.54, 1.57, 11.19], [-6.54, 3.08, 13.4], [-8.72, 4.62, 13.4], [-8.72, 0.0, 15.58], [-6.54, 1.54, 15.58], [-6.54, 3.08, 17.75], [-8.72, 4.62, 17.75], [-8.72, 0.0, 19.93], [-6.54, 1.54, 19.93], [-6.54, 3.08, 22.11], [-8.72, 4.62, 22.11], [-8.72, 0.0, 24.28], [-6.54, 1.55, 24.3], [-6.53, 3.04, 26.53], [-8.71, 4.59, 26.43], [-8.72, 0.47, 28.12], [-6.53, 1.74, 28.87], [-4.37, -5.68, 7.42], [-2.18, -4.43, 6.61], [-2.18, -3.11, 8.94], [-4.36, -1.56, 9.08], [-4.36, -6.14, 11.24], [-2.18, -4.59, 11.19], [-2.18, -3.08, 13.4], [-4.36, -1.54, 13.4], [-4.36, -6.17, 15.58], [-2.18, -4.62, 15.58], [-2.18, -3.08, 17.75], [-4.36, -1.54, 17.75], [-4.36, -6.17, 19.93], [-2.18, -4.62, 19.93], [-2.18, -3.08, 22.11], [-4.36, -1.54, 22.11], [-4.37, -6.16, 24.28], [-2.18, -4.62, 24.29], [-2.19, -3.11, 26.5], [-4.37, -1.57, 26.45], [-4.38, -5.7, 28.13], [-2.19, -4.4, 28.83], [-4.37, 0.49, 7.42], [-6.54, -10.6, 6.61], [-6.54, -9.27, 8.94], [-8.72, -7.72, 9.08], [-4.36, 0.02, 11.24], [-6.54, -10.76, 11.19], [-6.54, -9.25, 13.4], [-8.72, -7.71, 13.4], [-4.36, 0.0, 15.58], [-6.54, -10.79, 15.58], [-6.54, -9.25, 17.75], [-8.72, -7.71, 17.75], [-4.36, 0.0, 19.93], [-6.54, -10.79, 19.93], [-6.54, -9.25, 22.11], [-8.72, -7.71, 22.11], [-4.36, 0.01, 24.28], [-6.54, -10.77, 24.31], [-6.54, -9.29, 26.55], [-8.72, -7.74, 26.44], [-4.35, 0.44, 28.14], [-6.52, -10.62, 28.88], [-4.37, -11.84, 7.42], [-10.9, -4.43, 6.61], [-10.9, -3.11, 8.94], [-4.36, -7.72, 9.08], [-4.36, -12.31, 11.24], [-10.9, -4.59, 11.19], [-10.9, -3.08, 13.4], [-4.36, -7.71, 13.4], [-4.36, -12.33, 15.58], [-10.9, -4.62, 15.58], [-10.9, -3.08, 17.75], [-4.36, -7.71, 17.75], [-8.72, 6.17, 19.93], [-10.9, -4.62, 19.93], [-10.9, -3.08, 22.11], [-4.36, -7.71, 22.11], [-4.36, -12.32, 24.27], [-10.9, -4.6, 24.31], [-10.91, -3.12, 26.55], [-4.37, -7.73, 26.45], [-4.34, -11.89, 28.12], [-10.91, -4.42, 28.9], [-1.97, 0.6, 49.42], [-0.89, -1.46, 48.2], [-1.97, 0.6, 46.59], [-0.88, -1.45, 45.05], [-1.97, 0.6, 43.42], [-0.88, -1.45, 42.19], [-1.97, 0.6, 39.38], [-0.88, -1.45, 38.14], [-1.97, 0.6, 36.51], [-0.88, -1.45, 34.97], [-1.98, 0.6, 33.35], [-0.88, -1.46, 32.09], [-5.24, 1.63, 49.42], [-4.15, -0.43, 48.2], [-5.24, 1.63, 46.59], [-4.15, -0.43, 45.05], [-5.24, 1.63, 43.42], [-4.15, -0.43, 42.19], [-5.24, 1.63, 39.38], [-4.15, -0.43, 38.14], [-5.24, 1.63, 36.51], [-4.15, -0.42, 34.97], [-5.24, 1.63, 33.35], [-4.15, -0.42, 32.08], [-8.51, 2.66, 49.42], [-7.42, 0.6, 48.2], [-8.51, 2.66, 46.59], [-7.42, 0.6, 45.05], [-8.51, 2.66, 43.42], [-7.42, 0.6, 42.19], [-8.51, 2.66, 39.38], [-7.42, 0.6, 38.14], [-8.51, 2.66, 36.51], [-7.42, 0.6, 34.98], [-8.5, 2.67, 33.36], [-7.43, 0.6, 32.13], [-3.06, -2.48, 49.42], [-1.97, -4.54, 48.2], [-3.06, -2.48, 46.59], [-1.97, -4.54, 45.05], [-3.06, -2.48, 43.42], [-1.97, -4.54, 42.19], [-3.06, -2.48, 39.38], [-1.97, -4.54, 38.14], [-3.06, -2.48, 36.51], [-1.97, -4.54, 34.99], [-3.06, -2.47, 33.36], [-1.97, -4.54, 32.18], [-6.33, -1.45, 49.42], [-5.24, -3.51, 48.2], [-6.33, -1.45, 46.59], [-5.24, -3.51, 45.05], [-6.33, -1.45, 43.42], [-5.24, -3.51, 42.19], [-6.33, -1.45, 39.38], [-5.24, -3.51, 38.14], [-6.33, -1.45, 36.51], [-5.24, -3.51, 34.98], [-6.33, -1.46, 33.34], [-5.22, -3.51, 32.12], [-9.6, -0.42, 49.42], [-8.51, -2.48, 48.2], [-9.6, -0.43, 46.59], [-8.51, -2.48, 45.05], [-9.6, -0.43, 43.42], [-8.51, -2.48, 42.19], [-9.6, -0.43, 39.38], [-8.51, -2.48, 38.14], [-9.6, -0.43, 36.51], [-8.51, -2.49, 34.97], [-9.6, -0.44, 33.36], [-8.51, -2.48, 32.09], [-4.15, -5.56, 49.42], [-3.06, -7.62, 48.2], [-4.15, -5.56, 46.59], [-3.06, -7.62, 45.05], [-4.15, -5.56, 43.42], [-3.06, -7.62, 42.19], [-4.15, -5.56, 39.38], [-3.06, -7.62, 38.14], [-4.15, -5.56, 36.51], [-3.06, -7.62, 34.97], [-4.15, -5.57, 33.36], [-3.06, -7.62, 32.09], [-7.42, -4.53, 49.42], [-6.33, -6.59, 48.2], [-7.42, -4.54, 46.59], [-6.33, -6.59, 45.05], [-7.42, -4.54, 43.42], [-6.33, -6.59, 42.19], [-7.42, -4.54, 39.38], [-6.33, -6.59, 38.14], [-7.42, -4.54, 36.51], [-6.33, -6.59, 34.98], [-7.41, -4.53, 33.35], [-6.32, -6.59, 32.11], [-10.69, -3.51, 49.42], [-9.6, -5.57, 48.2], [-10.69, -3.51, 46.59], [-9.6, -5.56, 45.05], [-10.69, -3.51, 43.42], [-9.6, -5.56, 42.19], [-10.69, -3.51, 39.38], [-9.6, -5.56, 38.14], [-10.69, -3.51, 36.51], [-9.6, -5.56, 34.98], [-10.69, -3.51, 33.34], [-9.59, -5.57, 32.12], [-5.24, -8.64, 49.42], [-4.15, -10.7, 48.2], [-5.24, -8.65, 46.59], [-4.15, -10.7, 45.05], [-5.24, -8.65, 43.42], [-4.15, -10.7, 42.19], [-5.24, -8.65, 39.38], [-4.15, -10.7, 38.14], [-5.24, -8.65, 36.51], [-4.15, -10.7, 34.98], [-5.24, -8.65, 33.35], [-4.16, -10.7, 32.11], [-8.51, -7.62, 49.42], [-7.42, -9.68, 48.2], [-8.51, -7.62, 46.59], [-7.42, -9.67, 45.05], [-8.51, -7.62, 43.42], [-7.42, -9.67, 42.19], [-8.51, -7.62, 39.38], [-7.42, -9.67, 38.14], [-8.51, -7.62, 36.51], [-7.42, -9.67, 34.98], [-8.51, -7.62, 33.36], [-7.43, -9.67, 32.14], [-11.78, -6.59, 49.42], [-6.33, 3.68, 48.2], [-11.78, -6.59, 46.59], [-6.33, 3.68, 45.05], [-11.78, -6.59, 43.42], [-6.33, 3.68, 42.19], [-11.78, -6.59, 39.38], [-6.33, 3.68, 38.14], [-11.78, -6.59, 36.51], [-6.33, 3.69, 34.98], [-11.78, -6.59, 33.35], [-6.33, 3.69, 32.11]], "largest_force_eV_per_A": 0.073}, "run_times": ["structure search with the learned potential PET-MAD and D3 (254 atoms): 324 s on 16 vCPUs (Intel Xeon).", "r²SCAN+rVV10 potentials and edges of a bulk crystal in our DFT code (2 atoms): 8 s on 16 vCPUs (AMD EPYC).", "HSE06 band edges of a bulk crystal in our DFT code (2 atoms): 15 s on 16 vCPUs (AMD EPYC).", "r²SCAN+rVV10 relaxation of a slab in our DFT code (254 atoms): 1,078 s on 60 vCPUs (AMD EPYC).", "r²SCAN+rVV10 single point of a slab in our DFT code (254 atoms): 434 s on 60 vCPUs (AMD EPYC).", "r²SCAN+rVV10 relaxation of a slab in our DFT code, 2 runs (110 to 144 atoms): 83 to 155 s each on 16 vCPUs (Intel Xeon).", "r²SCAN+rVV10 single point of a slab in our DFT code, 2 runs (110 to 144 atoms): 96 to 198 s each on 16 vCPUs (Intel Xeon).", "r²SCAN+rVV10 relaxation of a slab in our DFT code, with no result as it stopped with an error, 2 runs: 1,728 to 1,837 s each on 16 vCPUs (Intel Xeon)."]}